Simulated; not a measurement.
{"property": "binding of a point defect to a dislocation", "host": "W", "host_structure": "bcc", "dislocation": "1/2⟨111⟩ 71° mixed dislocation", "burgers_vector": "1/2⟨111⟩, 2.73 Å long", "line": "⟨111⟩", "glide_plane": "{110}", "defect": "Os in place of W", "series": ["Substitutes for W, and its vacancy, at the 1/2⟨111⟩ 71° mixed dislocation in W, by defect", "Os in place of W at the dislocations of W, by dislocation", "Substitutional Os at the 1/2⟨111⟩ 71° mixed dislocation in bcc elements, by host"], "definition": "The defect's energy in the perfect crystal less that at its best place found at the core, each over the same cell without it, so that a positive value means attraction. The defect is defined by the atoms added and removed, and may take any shape.", "cell": "A periodic cell of 609 atoms, 8.2 Å long along the line, has two straight dislocations of opposite sign. Each lies 22 Å from the nearest other, and the cell was strained to cancel its mean normal stresses across the line, which leaves shear stresses of up to 0.9 GPa. One dislocation takes the defect.", "method": "Plane-wave PAW DFT in our DFT code, at 0 K, with no vibrations or spin–orbit coupling. Every run has a cutoff of 330 eV (the middle of its fade, and below the program's default for many elements), with our DFT code's larger frozen core for W, and Gaussian smearing of 0.25 eV. PBEsol relaxed the structures, at its own lattice. The values in r²SCAN and RPBE are single points on those, scaled to each one's own volume. Each supercell's energy follows our DFT code's search for lower electronic states, magnetic ones included. The reference is a perfect supercell of 216 atoms with the same length along the line. Forces are under 0.02 eV/Å, with the atoms over 11 Å across the line from the defect held, on a 1×1×2 k-mesh that is shifted by a quarter step. Half-shifted meshes of 2×2×8 and 3×3×8 in the two cells, run from the same moments with no new search, change PBEsol's binding by -0.09 eV, which is added to each method's value. They also decide between places within 0.08 eV.", "search": "At the core the learned potential PET-MAD made 31 relaxations, from unlike sites and from random leaps. DFT relaxed 5 structures: the lowest of those and some sites picked for their strain or bonding. The perfect crystal was searched likewise, with 1 in DFT.", "known_errors": "This kind of calculation narrowly missed its check against measurements. r²SCAN gave 9 of 13 bindings within a factor of 1.5 (median error 18%), while H in Al, N in Fe, O in Ta and Ag in Al were 36 to 70% too weak. Differences between like cases had 13 of 16 signs right, but a median error of 53%, where 50% was allowed. That covers only the hosts Al, Fe, Ni, Cu, Ag, Ta and W. In a test with embedded-atom potentials, this cell bound a vacancy 9% more strongly in W and 9% more strongly in Fe than a cell over twice as wide. In 5 DFT repeats, a line at least half as long again changed the binding by 0.015 eV (3%) on average. In 11 random cases, a search twice as wide and from another seed changed none by over 0.03 eV (3%). On nine bindings in Al, Cu, Mo and W, eight of them in smaller cells, r²SCAN in VASP differed by 0.012 eV (2%) on average, and by at most 0.035 eV (9%). On 27 in Al, Nb and Ta it differed by 0.029 eV (4%) on average, and most for Fe, whose moments differed too: by 0.12 eV (14%) in Ta, and by 0.23 eV in Nb, where our DFT code found no binding. In 58 tests of r²SCAN, PBEsol and RPBE on small cells, these settings gave forces within 0.5% of those at 600 eV with the default cores.", "binding_energy_eV": {"PBEsol": 0.98, "r²SCAN": 1.01, "RPBE": 0.95}, "agreement": "All find attraction. They span 0.06 eV, or 6% of their mean size.", "by_place": {"about": "PBEsol's binding at each unlike place that it relaxed, on the relaxations' mesh, plus the finer meshes' change of the best place's binding. So the other rows can be 0.1 eV off.", "columns": ["x from the core's middle (Å)", "y", "the clean site's volume (% over the crystal's)", "nearest atoms", "binding (eV)"], "rows": [[-1.2, -0.5, -3.1, "12 W at 2.47–3.08 Å", 0.98], [1.2, -0.5, -2.9, "12 W at 2.47–3.08 Å", 0.96], [-1.5, 2.0, 13.0, "11 W at 2.64–3.29 Å", 0.31], [0.0, -2.8, -5.1, "14 W at 2.61–3.12 Å", 0.27], [-16.2, 0.2, -0.1, "14 W at 2.73–3.14 Å", -0.05, "between the dislocations"]]}, "structures_in_PBEsol": {"about": "Of the main states. Atoms are given in Å from the guest, with z along the line, and at the core y normal to {110}. The crystal's nearest neighbours are 2.73 Å apart. A Löwdin charge depends on its basis, and suits only a comparison of the two places.", "clean_core": {"atoms_unlike_the_crystal's_by_common_neighbour_analysis_in_2.73_ang_of_line": {"other": 4}}, "at_the_core": {"ang_from_the_core's_middle": 1.3, "side": "the extra half-plane's (compressed)", "clean_site's_Voronoi_volume_percent_over_the_crystal's": -3.1, "nearest_atoms": "12 W at 2.47–3.08 Å", "ang_off_its_site": 0.07, "host_atoms_that_moved_over_0.3_bonds": 0, "Lowdin_charge_e": 0.24, "moment_added_to_the_cell_muB": 0.0, "atoms": ["Os 0.00 0.00 0.00", "W 2.31 0.11 0.87", "W -2.35 0.22 -0.86", "W -1.26 -2.13 0.94", "W 1.20 -2.20 -0.94", "W 0.02 0.05 2.73", "W 0.02 0.04 -2.74", "W -0.34 2.44 1.23", "W -0.38 2.41 -1.50", "W 2.33 0.08 -1.83", "W -2.34 0.21 1.86", "W -1.26 -2.13 -1.78", "W 1.20 -2.19 1.79", "W 2.88 2.47 -0.31", "W -3.16 2.55 0.22"]}, "in_the_perfect_crystal": {"nearest_atoms": "14 W at 2.74–3.14 Å", "ang_off_its_site": 0.0, "host_atoms_that_moved_over_0.3_bonds": 0, "Lowdin_charge_e": 0.26, "moment_added_to_the_cell_muB": 0.0, "atoms": ["Os 0.00 0.00 0.00", "W 0.00 0.00 -2.74", "W 0.00 0.00 2.74", "W -1.29 -2.24 0.91", "W 1.29 2.24 -0.91", "W -2.58 0.00 -0.91", "W 2.58 0.00 0.91", "W 1.29 -2.24 -0.91", "W -1.29 2.24 0.91", "W -1.28 2.21 -1.81", "W 1.28 -2.21 1.81", "W 2.56 0.00 -1.81", "W -2.56 0.00 1.81", "W -1.28 -2.22 -1.81", "W 1.28 2.22 1.81"]}}, "run_times": ["PBEsol relaxation of the host alone in the dipole's cell, with a search for lower electronic states, in our DFT code (609 atoms): 134 s on one H200.", "a search of a defect's sites and shapes, with the learned potential PET-MAD, 2 runs (216 to 609 atoms): 71 to 91 s each on 16 vCPUs (AMD EPYC, Intel Xeon).", "PBEsol relaxation of the defect in the dipole's cell, with a search for lower electronic states, in our DFT code, 5 runs (609 atoms): 121 to 129 s each on one H100.", "PBEsol single point of the host alone in the dipole's cell, on a finer mesh, in our DFT code (609 atoms): 82 s on one H100.", "PBEsol single point of the defect in the dipole's cell, on a finer mesh, in our DFT code, 2 runs (609 atoms): 86 s each on one H100.", "r²SCAN single point of the defect in the dipole's cell, with a search for lower electronic states, in our DFT code (609 atoms): 194 s on one H100.", "r²SCAN single point of the host alone in the dipole's cell, with a search for lower electronic states, in our DFT code (609 atoms): 190 s on one H200.", "RPBE single point of the defect in the dipole's cell, with a search for lower electronic states, in our DFT code (609 atoms): 106 s on one H100.", "RPBE single point of the host alone in the dipole's cell, with a search for lower electronic states, in our DFT code (609 atoms): 99 s on one H100.", "PBEsol relaxation of the host alone in the perfect supercell, with a search for lower electronic states, in our DFT code (216 atoms): 1,036 s on 8 vCPUs (AMD EPYC).", "PBEsol relaxation of the defect in the perfect supercell, with a search for lower electronic states, in our DFT code (216 atoms): 900 s on 8 vCPUs (AMD EPYC).", "PBEsol single point of the host alone in the perfect supercell, on a finer mesh, in our DFT code (216 atoms): 25 s on one H200.", "PBEsol single point of the defect in the perfect supercell, on a finer mesh, in our DFT code (216 atoms): 24 s on one H100.", "r²SCAN single point of the defect in the perfect supercell, with a search for lower electronic states, in our DFT code (216 atoms): 28 s on one H100.", "r²SCAN single point of the host alone in the perfect supercell, with a search for lower electronic states, in our DFT code (216 atoms): 1,299 s on 8 vCPUs (AMD EPYC).", "RPBE single point of the defect in the perfect supercell, with a search for lower electronic states, in our DFT code (216 atoms): 19 s on one H100.", "RPBE single point of the host alone in the perfect supercell, with a search for lower electronic states, in our DFT code (216 atoms): 767 s on 8 vCPUs (AMD EPYC)."]}